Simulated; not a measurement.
{"material": "amorphous Al₆₆Si₂₃Ta₁₁ oxide", "family": "silicate, aluminate and oxynitride glasses", "design": {"Al": 66, "Mg": 0, "Sr": 0, "La": 0, "Y": 0, "Sc": 0, "Ta": 11, "Ti": 0, "nitrogen": 0}, "nominal_atomic_percent": {"Al": 24.22, "Si": 8.44, "Ta": 4.04, "O": 63.3}, "method": "One small cell of this glass, which a learned potential quenched from the melt. r²SCAN in the DFT code relaxed the atoms without spin, in a cell whose volume the potential had set, and HSE06 was run on the result. A gap lies between a cell's highest filled and lowest empty levels at Γ, so tail and defect states count. The formation energy is from the elements' crystals and O₂ and N₂ molecules, with no correction. The quench is many orders of magnitude faster than any real melt's, and the glass has no hydrogen or pores, so a deposited film may be denser or lighter. This composition may crystallise or unmix when it is really melted.", "check_against_measurements": "None of these values has been checked against measurements.", "atoms_in_the_cell": {"Al": 19, "O": 50, "Si": 7, "Ta": 3}, "shows_crystalline_order": false, "formation_energy_ev_per_atom": -3.046, "r2scan_gap_ev": 4.076, "hse06_gap_ev": 5.274, "relaxation": {"converged": true, "steps": 6, "energy_change_ev": -0.094, "largest_force_left_ev_per_angstrom": 0.045}, "structure_from_the_learned_potential": {"cubic_cell_side_angstrom": 10.072, "positions_angstrom": {"Al": [[7.683, 1.801, 4.812], [3.517, 8.375, 8.279], [8.115, 7.447, 3.963], [1.182, 8.026, 0.22], [5.651, 3.66, 7.425], [8.865, 6.838, 6.662], [4.536, 1.487, 1.744], [9.181, 5.423, 10.062], [8.328, 8.495, 9.879], [1.837, 1.033, 10.037], [8.159, 9.512, 6.689], [1.637, 3.577, 8.546], [5.479, 0.257, 6.734], [3.234, 4.936, 6.136], [3.393, 5.612, 9.309], [4.254, 1.447, 9.03], [5.244, 9.088, 3.625], [0.554, 1.622, 5.785], [0.558, 9.192, 7.703]], "O": [[0.7, 2.732, 7.213], [8.044, 1.038, 3.316], [6.547, 3.077, 4.808], [4.205, 5.419, 3.594], [4.358, 7.893, 2.749], [2.594, 2.051, 8.751], [2.659, 4.832, 7.797], [9.589, 7.16, 3.145], [7.396, 3.575, 7.532], [2.716, 3.658, 5.143], [6.084, 4.053, 2.399], [1.43, 8.295, 4.462], [4.948, 4.518, 8.89], [9.918, 4.657, 1.323], [2.166, 4.39, 0.101], [1.609, 1.495, 4.452], [9.637, 7.203, 10.058], [8.38, 8.119, 5.566], [5.157, 1.975, 7.533], [7.457, 6.473, 7.627], [7.197, 0.783, 6.133], [6.498, 8.882, 7.317], [6.76, 7.777, 9.733], [8.129, 9.716, 1.023], [2.576, 7.296, 9.448], [9.151, 2.572, 5.4], [2.1, 6.518, 2.465], [1.198, 9.588, 9.331], [3.44, 0.72, 0.619], [1.171, 8.74, 1.788], [9.918, 4.568, 8.632], [9.257, 5.324, 5.921], [2.326, 8.841, 7.005], [1.757, 3.565, 2.712], [5.711, 0.298, 2.315], [4.916, 9.712, 5.176], [0.797, 2.257, 0.606], [5.017, 4.696, 6.121], [9.954, 0.157, 6.448], [4.735, 7.085, 8.149], [5.283, 2.426, 0.361], [8.897, 9.047, 8.286], [7.031, 8.644, 3.251], [4.331, 5.769, 0.977], [7.466, 4.966, 0.118], [7.082, 6.054, 4.204], [0.446, 7.466, 6.923], [4.374, 9.892, 8.284], [2.789, 6.537, 5.746], [3.879, 2.213, 3.146]], "Si": [[3.737, 6.456, 2.436], [1.131, 3.731, 1.257], [7.365, 10.037, 2.371], [1.02, 7.684, 2.994], [6.327, 7.505, 8.205], [1.775, 7.717, 5.913], [2.518, 2.706, 3.876]], "Ta": [[5.864, 4.697, 4.234], [9.117, 3.835, 6.965], [5.808, 4.361, 0.58]]}}, "structure_relaxed_by_dft": {"cubic_cell_side_angstrom": 10.072, "positions_angstrom": {"Al": [[7.685, 1.817, 4.781], [3.508, 8.369, 8.269], [8.125, 7.458, 3.975], [1.185, 8.017, 0.221], [5.638, 3.673, 7.45], [8.865, 6.852, 6.675], [4.546, 1.475, 1.748], [9.197, 5.394, 10.062], [8.325, 8.474, 9.878], [1.829, 1.028, 10.059], [8.153, 9.535, 6.686], [1.633, 3.566, 8.515], [5.47, 0.258, 6.71], [3.235, 4.943, 6.116], [3.388, 5.578, 9.312], [4.226, 1.434, 9.016], [5.232, 9.092, 3.62], [0.553, 1.636, 5.766], [0.552, 9.197, 7.698]], "O": [[0.708, 2.762, 7.173], [8.063, 1.034, 3.298], [6.55, 3.093, 4.768], [4.209, 5.454, 3.637], [4.343, 7.909, 2.734], [2.568, 2.035, 8.753], [2.662, 4.826, 7.782], [9.573, 7.168, 3.111], [7.386, 3.573, 7.55], [2.751, 3.631, 5.151], [6.04, 4.126, 2.424], [1.398, 8.294, 4.465], [4.94, 4.524, 8.915], [9.943, 4.661, 1.336], [2.162, 4.36, 0.075], [1.592, 1.492, 4.426], [9.639, 7.184, 10.052], [8.404, 8.131, 5.57], [5.137, 1.988, 7.54], [7.449, 6.49, 7.614], [7.187, 0.794, 6.101], [6.503, 8.898, 7.304], [6.748, 7.789, 9.723], [8.172, 9.681, 1.041], [2.571, 7.278, 9.437], [9.144, 2.581, 5.407], [2.102, 6.515, 2.489], [1.204, 9.573, 9.329], [3.457, 0.729, 0.6], [1.18, 8.738, 1.787], [9.91, 4.54, 8.626], [9.269, 5.333, 5.926], [2.324, 8.859, 6.986], [1.813, 3.574, 2.706], [5.732, 0.291, 2.306], [4.884, 9.716, 5.163], [0.795, 2.243, 0.638], [5.024, 4.715, 6.136], [9.95, 0.176, 6.457], [4.736, 7.1, 8.128], [5.293, 2.443, 0.385], [8.891, 9.022, 8.275], [7.029, 8.646, 3.271], [4.314, 5.747, 1.002], [7.477, 4.937, 0.136], [7.086, 6.069, 4.25], [0.457, 7.463, 6.938], [4.368, 9.884, 8.275], [2.795, 6.549, 5.742], [3.888, 2.152, 3.167]], "Si": [[3.732, 6.459, 2.464], [1.144, 3.712, 1.267], [7.377, 10.015, 2.37], [1.019, 7.684, 2.996], [6.323, 7.523, 8.192], [1.777, 7.718, 5.916], [2.53, 2.687, 3.873]], "Ta": [[5.858, 4.724, 4.271], [9.099, 3.839, 6.957], [5.818, 4.351, 0.603]]}}, "run_times": ["a learned potential's quench at 7 K/ps in LAMMPS, 4 melts to a run, 4 runs (398 to 403 atoms): 2,978 to 4,838 s each on 4 vCPUs (AMD EPYC).", "a learned potential's quench of 6 small cells in LAMMPS (79 atoms): 306 s on 4 vCPUs (AMD EPYC).", "r²SCAN relaxation, 6 runs (79 to 82 atoms): 27 to 90 s each on 16 vCPUs (AMD EPYC, Intel Xeon).", "r²SCAN single point, 6 runs (79 to 82 atoms): 7 to 13 s each on 16 vCPUs (Intel Xeon).", "HSE06 single point, 6 runs (79 to 82 atoms): 23 to 41 s each on 16 vCPUs (Intel Xeon)."]}